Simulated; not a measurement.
{"series": "Pairs of Te on a site of Si with a defect on a site of Si in silicon, at the charge +1", "what_changes": "the partner", "about": "These values are gathered from the members' own records, and the series may have further members that aren't given here. A pair of members is compared in the methods that have both. The methods disagree on it if two put it in opposite orders, each by more than any stated margin, and it's otherwise too close to tell if one is within that margin. Signs are counted likewise. A percentage is null where the mean size is within the margin. Agreement between methods doesn't show that they're right.", "quantities": [{"quantity": "the relaxation volume with the Fermi level tied to the conduction band's edge, in Å³", "methods_and_checks": ["Plane-wave PAW DFT, from supercells' stresses, with each method on its own lattice. Against measurements, and as a share of their mean size, HSE06 missed the volumes of 12 dopants in Si, Ge, GaAs and diamond by 20% on average, the pressure shifts of 16 levels in Si, Ge, GaAs and InP by 19%, and the traceless dipoles of 6 defects in Si and diamond by 26%, with every clear sign right. Most of those levels' shifts are largely the band's own. No other host was checked, and so no oxide or nitride."], "members": [{"member": "Al on a site of Si", "HSE06": 14.6, "DD-r²SCAN": 14.8, "r²SCAN": 15.0}, {"member": "As on a site of Si", "HSE06": 12.2, "DD-r²SCAN": 12.7, "r²SCAN": 12.8}, {"member": "Au on a site of Si", "HSE06": 13.0, "DD-r²SCAN": 13.3, "r²SCAN": 13.5}, {"member": "B on a site of Si", "HSE06": -6.8, "DD-r²SCAN": -6.1, "r²SCAN": -6.0}, {"member": "Bi on a site of Si", "HSE06": 23.4, "DD-r²SCAN": 24.2, "r²SCAN": 24.5}, {"member": "C on a site of Si", "HSE06": -8.8, "DD-r²SCAN": -8.1, "r²SCAN": -8.1}, {"member": "Ga on a site of Si", "HSE06": 13.2, "DD-r²SCAN": 13.0, "r²SCAN": 13.1}, {"member": "In on a site of Si", "HSE06": 21.1, "DD-r²SCAN": 21.3, "r²SCAN": 21.5}, {"member": "N on a site of Si", "HSE06": -12.6, "DD-r²SCAN": -11.9, "r²SCAN": -11.8}, {"member": "Pt on a site of Si", "HSE06": 8.3, "DD-r²SCAN": 8.8, "r²SCAN": 9.1}, {"member": "S on a site of Si", "HSE06": 8.9, "DD-r²SCAN": 9.5, "r²SCAN": 9.6}, {"member": "Sb on a site of Si", "HSE06": 20.6, "DD-r²SCAN": 21.3, "r²SCAN": 21.5}, {"member": "Se on a site of Si", "HSE06": 14.2, "DD-r²SCAN": 14.9, "r²SCAN": 15.0}, {"member": "Sn on a site of Si", "HSE06": 20.4, "DD-r²SCAN": 20.9, "r²SCAN": 21.1}, {"member": "Te on a site of Si", "HSE06": 21.3, "DD-r²SCAN": 22.3, "r²SCAN": 22.4}, {"member": "Zn on a site of Si", "HSE06": 12.4, "DD-r²SCAN": 11.9, "r²SCAN": 11.7}, {"member": "a vacancy of Si", "HSE06": -8.1, "DD-r²SCAN": -6.2, "r²SCAN": -5.7}], "agreement": {"margin": 0.7, "all methods": {"on_each_member's_sign": {"agree": 17, "disagree": 0}, "on_each_pair's_order": {"agree": 122, "disagree": 0, "too_close_to_tell": 14}}, "DD-r²SCAN against HSE06": {"on_each_member's_sign": {"agree": 17, "disagree": 0}, "on_each_pair's_order": {"agree": 122, "disagree": 0, "too_close_to_tell": 14}, "mean_difference": 0.547, "mean_absolute_difference_as_percent_of_the_mean_size": 4.5, "mean_absolute_difference_in_changes_between_members_as_percent_of_their_mean_size": 4.1}, "r²SCAN against HSE06": {"on_each_member's_sign": {"agree": 17, "disagree": 0}, "on_each_pair's_order": {"agree": 122, "disagree": 0, "too_close_to_tell": 14}, "mean_difference": 0.7, "mean_absolute_difference_as_percent_of_the_mean_size": 5.6, "mean_absolute_difference_in_changes_between_members_as_percent_of_their_mean_size": 4.8}}}]}